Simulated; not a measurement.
{"material": "R32 Ni₃Se₂(10-11) on Amm2 La₄O₄Se₃(100)", "family": "metals on semiconductors and insulators", "design": {"substrate": "La4O4Se3", "film": "Ni3Se2", "fit": 1}, "method": "One abrupt interface between two stoichiometric slabs in vacuum, at 0 K, with the film strained to the substrate. Indices are on the axes of each space group's standard setting. Each crystal was relaxed beforehand in r²SCAN+rVV10 in VASP. The learned potential PET-MAD ranked its faces and endings, and with D3 chose the arrangement, and but for magnetic metals and some other magnets set the film's thinning and inner displacements and each slab's far face, which DFT holds as they are. r²SCAN+rVV10 in our DFT code (PAW, 480 eV, dipole correction) relaxed up to 6 Å on each side of the interface, and the same atoms of each slab alone, for up to three pairs of endings. The values are those of the pair with the highest work of separation less the cost of its two cuts, which is the potential's less what the bare slabs gain in DFT. Band edges are those of the unstrained bulk crystals in HSE06, plus any spin–orbit shift from r²SCAN in VASP, lined up by the atoms' potentials in each slab's middle, and followed to the interface along any field there.", "check_against_measurements": {"summary": "The barriers were compared with published measurements on 249 pairs, whatever face was measured and with a pair's two barriers related by its measured gap, and were 0.45 eV off for electrons and 0.53 for holes (root mean square), with the largest misses on wide gaps. Their differences between two substrates under one metal beat predicting none, though for electrons only narrowly without the gaps of over 5 eV, but those between two metals on one substrate didn't: they were 0.44 eV off against 0.38, though 70% of those measured at 0.2 eV or more had the right sign. The works were compared with those of 62 pairs, mostly from liquid drops on ceramics or glass and then raised by 28% (the median by which the solid metals' calculated surface energies exceed their liquids' measured surface tensions), and were 0.76 J/m² too high on average, most of all on nitrides, SiC and diamond, and their differences were worse than predicting none (1.04 against 0.54 J/m²). The dipole is unchecked. Where two metals' barriers were calculated to differ by 0.65 eV or more, the measured difference was typically a third of that, so a ranking of metals is the calculation's, and may not hold in real contacts. The 25 electron barriers that were calculated at 0.6 eV or less, with 1.5 eV or more for holes, were 0.5 eV too low on average. About a fifth of the library was added after this comparison: most of its magnets, ordered alloys and semimetals, every crystal of over 24 atoms, and those with Pr, Nd or a noble gas. Eleven electron barriers with those metals, seven of them Cr's, were then 0.77 eV off, or 0.43 without Cr on BN, which was 2.2 eV too low. Three more were stopped unfinished.", "properties": {"electron barrier": {"bar": "missed, with an error in a change of substrate of 0.63 eV, against a bar of 0.40 and 1.31 for predicting no change", "least_change_taken_as_resolved": "0.65 eV"}, "hole barrier": {"bar": "missed, with an error in a change of substrate of 0.80 eV, against a bar of 0.40 and 1.71 for predicting no change", "least_change_taken_as_resolved": "0.8 eV"}}, "failed": {"a barrier's change between two metals on one substrate": "an error of 0.44 eV, against a bar of 0.40 and 0.38 for predicting no change", "work of separation": "an error in a change of 1.04 J/m², against a bar of 0.45 and 0.54 for predicting no change"}}, "known_limit": "Against measurements of liquid metals on crystals with a gap, this method's works of separation did worse than predicting no change. They are those of ideal, clean faces, and can be many times the measured ones, above all on diamond, SiC and nitrides. Our DFT code often warns that a k-mesh, which is shifted off Γ, lacks the crystal's symmetry. For 107 bulk crystals with that warning, the HSE06 gaps were within 0.1 eV of VASP's. Its effect on the slabs is untested.", "warnings": ["Nothing tests how far the two crystals would react in time, or whether this interface could be grown. Other faces, endings or oxygen contents can give very different values."], "caution": "Some of these results are doubtful; see the notes after them.", "substrate": {"formula": "La4O4Se3", "space_group": "Amm2", "lattice_lengths_A": [8.534, 4.092, 13.157], "face": "(100)", "cells_in_the_ending": 2, "outer_planes_before_relaxing": "LaOSe, La₂O₂ at 2.0 Å", "on_the_relaxed_bare_face": "each element's outermost atom lies at a depth of 0.0 Å for Se, 0.2 Å for O and 0.3 Å for La", "hse06_gap_eV": 2.23, "r2scan_rvv10_gap_without_spin_orbit_coupling_eV": 1.81, "spin_orbit_coupling_included": true, "bare_ionisation_energy_eV": 4.93, "bare_electron_affinity_eV": 2.71}, "film": {"formula": "Ni3Se2", "space_group": "R32", "lattice_lengths_A": [5.96, 5.96, 7.173], "face": "(10-11)", "cells_in_the_ending": 1, "outer_planes_before_relaxing": "NiSe, Ni at 1.1 Å, NiSe at 2.1 Å", "on_the_relaxed_bare_face": "each element's outermost atom lies at a depth of 0.0 Å for Se and 0.3 Å for Ni", "note": "The lattice lengths are the unstrained crystal's, and the bare levels the strained film's.", "bare_work_function_eV": 4.68}, "fit": "3 cells of Ni₃Se₂(10-11) on 2 of La₄O₄Se₃(100), with [1-10-1] along [010], in 53.8 Å² and 111 atoms; the film is strained by +4.7% and −2.4% in the plane and −0.8% along its normal", "values": {"electron_barrier_eV": 0.61, "hole_barrier_eV": 1.62, "work_of_separation_J_per_m2": 0.72, "shortest_distance_across_A": 2.02, "interface_dipole_eV": 1.36}, "standard_errors": {}, "definitions": {"electron_barrier_eV": "The substrate's conduction edge less the Fermi level.", "hole_barrier_eV": "The Fermi level less the substrate's valence edge.", "work_of_separation_J_per_m2": "The energy to part the interface into two relaxed slabs, with the film still strained.", "shortest_distance_across_A": "The shortest distance between an atom of the substrate and one of the film.", "interface_dipole_eV": "How far joining raises the film's levels against the substrate's, from where a common vacuum level puts them."}, "search": ["the learned potential PET-MAD, with D3's dispersion, relaxed 32 placings, and has a work of separation of 0.82 J/m² for this one", "La₄O₄Se₃(100) is made neutral by a partly filled outer plane, and ends, before relaxing and in 2 cells of its face, in LaOSe, La₂O₂ at 2.0 Å", "Ni₃Se₂ ends, before relaxing and in one cell of its face, in NiSe, Ni at 1.1 Å, NiSe at 2.1 Å", "Ni₃Se₂ is chiral, and the search may have laid it in either hand"], "other_endings": [], "bonding": "shortest distance across 2.02 Å (Ni–O, the film's atom first); contacts within 1.17 times their covalent radii and 0.7 Å of both atoms' shortest: Ni–O 1.9 per nm² at 2.02 Å, Ni–Se 1.9 per nm² at 2.34 Å, Se–La 1.9 per nm² at 2.97 Å, Ni–La 1.9 per nm² at 3.35 Å", "structure": {"cell_A": [[4.092, 0.0, 0.0], [0.0, 13.157, 0.0], [0.0, 0.0, 51.2]], "symbols": "La Se O La La O O Se Se La O La O Se Se O O La La La O Se La O Se La La O O Se Se La O La O Se Se O O La La La O Se La O Se La La O O Se Se La O La O Se Se O O La La O La Se Se Ni Ni Ni Se Se Ni Ni Ni Se Se Ni Ni Ni Se Se Ni Ni Ni Se Se Ni Ni Ni Se Se Ni Ni Ni Se Se Ni Ni Ni Se Se Ni Ni Ni Se Se Ni Ni Ni Se", "substrate_atoms": 66, "positions_from_the_learned_potential_A": [[2.04, 6.56, 6.92], [0.0, 4.23, 6.63], [4.09, 7.72, 6.87], [2.04, 2.47, 8.53], [4.09, 9.02, 8.79], [0.0, 1.4, 8.73], [2.05, 7.85, 8.84], [4.09, 4.76, 9.44], [2.05, 11.38, 9.54], [4.09, 0.33, 10.75], [2.05, 1.6, 10.82], [2.05, 6.71, 10.93], [4.09, 8.06, 10.91], [4.09, 4.71, 12.07], [2.05, 11.29, 12.07], [4.09, 1.18, 13.01], [2.05, 7.76, 13.01], [2.05, 2.44, 13.07], [0.0, 9.02, 13.07], [2.05, 6.58, 15.09], [2.05, 1.14, 15.09], [-0.0, 4.08, 15.09], [-0.0, 13.16, 15.09], [-0.0, 7.72, 15.09], [2.05, 10.66, 15.09], [2.05, 2.44, 17.11], [0.0, 9.02, 17.11], [4.09, 1.18, 17.17], [2.05, 7.76, 17.17], [4.09, 4.71, 18.11], [2.05, 11.29, 18.11], [-0.0, 0.24, 19.36], [2.05, 1.53, 19.36], [2.05, 6.82, 19.36], [4.09, 8.11, 19.36], [4.09, 4.71, 20.6], [2.05, 11.29, 20.6], [4.09, 1.18, 21.55], [2.05, 7.76, 21.55], [2.05, 2.44, 21.61], [0.0, 9.02, 21.61], [2.05, 6.58, 23.63], [2.05, 1.14, 23.63], [-0.0, 4.08, 23.63], [-0.0, 13.16, 23.63], [-0.0, 7.72, 23.63], [2.05, 10.66, 23.63], [2.05, 2.44, 25.64], [0.0, 9.02, 25.64], [4.09, 1.18, 25.71], [2.05, 7.76, 25.71], [4.09, 4.61, 26.58], [2.04, 11.3, 26.59], [4.09, 0.2, 27.82], [2.05, 1.52, 27.87], [2.05, 6.78, 27.88], [4.09, 8.07, 27.83], [0.01, 4.71, 29.15], [2.04, 11.29, 29.11], [0.0, 1.28, 29.95], [2.05, 7.8, 29.89], [2.05, 2.44, 30.05], [4.09, 8.83, 30.13], [2.05, 0.97, 31.96], [0.02, 12.95, 31.78], [2.03, 10.48, 31.9], [1.81, 0.71, 44.57], [0.98, 11.7, 44.24], [3.88, 0.66, 43.41], [1.84, 10.42, 42.33], [3.84, 11.62, 42.33], [1.89, 0.53, 40.32], [0.86, 11.52, 40.27], [3.94, 0.57, 39.23], [1.89, 10.42, 38.24], [3.87, 11.58, 38.23], [1.93, 0.6, 36.11], [0.94, 11.54, 36.27], [3.98, 0.61, 35.0], [1.95, 1.62, 33.85], [3.87, 11.5, 34.37], [1.81, 9.49, 44.57], [0.98, 7.31, 44.24], [3.88, 9.44, 43.41], [1.84, 6.03, 42.33], [3.84, 7.24, 42.33], [1.89, 9.3, 40.32], [0.86, 7.13, 40.27], [3.94, 9.35, 39.23], [1.87, 6.02, 38.18], [3.89, 7.17, 38.2], [1.88, 9.23, 36.24], [0.82, 7.11, 36.13], [3.92, 9.24, 35.11], [1.85, 10.46, 34.2], [4.08, 7.15, 33.87], [1.81, 5.1, 44.57], [0.98, 2.93, 44.24], [3.88, 5.05, 43.41], [1.84, 1.65, 42.33], [3.84, 2.85, 42.33], [1.89, 4.91, 40.32], [0.86, 2.75, 40.27], [3.94, 4.96, 39.23], [1.9, 1.68, 38.18], [3.93, 2.8, 38.15], [1.98, 4.9, 36.13], [0.93, 2.75, 36.01], [4.05, 4.95, 35.0], [2.05, 6.18, 34.21], [4.01, 2.8, 33.89]], "relaxed_positions_A": [[2.04, 6.56, 6.92], [0.0, 4.23, 6.63], [4.09, 7.72, 6.87], [2.04, 2.47, 8.53], [4.09, 9.02, 8.79], [0.0, 1.4, 8.73], [2.05, 7.85, 8.84], [4.09, 4.76, 9.44], [2.05, 11.38, 9.54], [4.09, 0.33, 10.75], [2.05, 1.6, 10.82], [2.05, 6.71, 10.93], [4.09, 8.06, 10.91], [4.09, 4.71, 12.07], [2.05, 11.29, 12.07], [4.09, 1.18, 13.01], [2.05, 7.76, 13.01], [2.05, 2.44, 13.07], [0.0, 9.02, 13.07], [2.05, 6.58, 15.09], [2.05, 1.14, 15.09], [0.0, 4.08, 15.09], [0.0, 13.16, 15.09], [0.0, 7.72, 15.09], [2.05, 10.66, 15.09], [2.05, 2.44, 17.11], [0.0, 9.02, 17.11], [4.09, 1.18, 17.17], [2.05, 7.76, 17.17], [4.09, 4.71, 18.11], [2.05, 11.29, 18.11], [0.0, 0.24, 19.36], [2.05, 1.53, 19.36], [2.05, 6.82, 19.36], [4.09, 8.11, 19.36], [4.09, 4.71, 20.6], [2.05, 11.29, 20.6], [4.09, 1.18, 21.55], [2.05, 7.76, 21.55], [2.05, 2.44, 21.61], [0.0, 9.02, 21.61], [2.05, 6.58, 23.63], [2.05, 1.14, 23.63], [0.0, 4.08, 23.63], [0.0, 13.16, 23.63], [0.0, 7.72, 23.63], [2.05, 10.66, 23.63], [2.05, 2.44, 25.64], [0.0, 9.02, 25.64], [4.09, 1.18, 25.71], [2.05, 7.76, 25.71], [4.09, 4.59, 26.76], [2.05, 11.32, 26.6], [4.09, 0.2, 27.83], [2.04, 1.52, 27.89], [2.04, 6.8, 27.91], [4.09, 8.09, 27.85], [-0.0, 4.75, 29.25], [2.03, 11.27, 29.13], [-0.0, 1.27, 29.97], [2.04, 7.81, 29.94], [2.04, 2.41, 30.08], [4.08, 8.82, 30.17], [2.05, 0.95, 31.98], [0.02, 12.93, 31.82], [2.02, 10.49, 31.91], [1.82, 0.77, 44.58], [1.0, 11.76, 44.26], [3.89, 0.72, 43.42], [1.86, 10.48, 42.34], [3.86, 11.68, 42.34], [1.9, 0.59, 40.33], [0.87, 11.58, 40.28], [3.95, 0.63, 39.24], [1.9, 10.46, 38.25], [3.89, 11.63, 38.25], [1.95, 0.66, 36.14], [0.97, 11.59, 36.3], [4.0, 0.68, 35.04], [1.95, 1.63, 33.88], [3.86, 11.55, 34.44], [1.82, 9.55, 44.58], [1.0, 7.37, 44.26], [3.89, 9.5, 43.42], [1.86, 6.09, 42.34], [3.86, 7.3, 42.34], [1.9, 9.36, 40.33], [0.87, 7.19, 40.28], [3.95, 9.4, 39.24], [1.88, 6.07, 38.2], [3.91, 7.22, 38.21], [1.89, 9.27, 36.23], [0.84, 7.13, 36.13], [3.93, 9.24, 35.09], [1.85, 10.49, 34.24], [4.08, 7.15, 33.87], [1.82, 5.16, 44.58], [1.0, 2.99, 44.26], [3.89, 5.11, 43.42], [1.86, 1.71, 42.34], [3.86, 2.91, 42.34], [1.9, 4.97, 40.33], [0.87, 2.81, 40.28], [3.95, 5.02, 39.24], [1.9, 1.74, 38.21], [3.94, 2.86, 38.18], [1.98, 4.92, 36.15], [0.93, 2.79, 36.03], [4.04, 4.99, 35.02], [2.04, 6.16, 34.18], [4.01, 2.84, 33.91]], "largest_force_eV_per_A": 0.039}, "notes_on_the_results": {"warnings": ["La₄O₄Se₃'s bare levels, and so the dipole, are those of its partly filled plane, and may be far from a real surface's. So may the line-up, where the crystals hardly bond."]}, "run_times": ["structure search with the learned potential PET-MAD and D3 (111 atoms): 140 s on 16 vCPUs (AMD EPYC).", "r²SCAN+rVV10 potentials and edges of a bulk crystal in our DFT code (11 atoms): 9 s on 16 vCPUs (AMD EPYC).", "HSE06 band edges of a bulk crystal in our DFT code (11 atoms): 18 s on 16 vCPUs (AMD EPYC).", "r²SCAN+rVV10 relaxation of a slab in our DFT code, 3 runs (45 to 111 atoms): 69 to 851 s each on 16 vCPUs (Intel Xeon).", "r²SCAN+rVV10 single point of a slab in our DFT code, 3 runs (45 to 111 atoms): 86 to 389 s each on 16 vCPUs (Intel Xeon)."]}